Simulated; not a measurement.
{"material": "Pmc2₁ ScAlN₂(010) [wurtzite (10-10)] on I4/mmm Ca₄Sb₂O(001)", "family": "junctions of semiconductors and insulators", "design": {"substrate": "Ca4Sb2O", "film": "ScAlN2", "fit": 1}, "method": "One abrupt interface between two stoichiometric slabs in vacuum, at 0 K, with the film strained to the substrate. Indices are on the axes of each space group's standard setting. Each crystal was relaxed beforehand in r²SCAN+rVV10 in VASP. The learned potential PET-MAD ranked its faces and endings, and with D3 chose the arrangement, and but for magnetic metals and some other magnets set the film's thinning and inner displacements and each slab's far face, which DFT holds as they are. r²SCAN+rVV10 in our DFT code (PAW, 480 eV, dipole correction) relaxed up to 6 Å on each side of the interface, and the same atoms of each slab alone, for up to three pairs of endings. The values are those of the pair with the highest work of separation less the cost of its two cuts, which is the potential's less what the bare slabs gain in DFT. Band edges are those of the unstrained bulk crystals in HSE06, plus any spin–orbit shift from r²SCAN in VASP, lined up by the atoms' potentials in each slab's middle, and followed to the interface along any field there.", "check_against_measurements": {"summary": "The valence offsets were compared with published measurements on 103 pairs, whatever face was measured, and the conduction offsets on 40, many of them derived from measured gaps. They were 0.91 and 0.93 eV off (root mean square). Half of the valence offsets were within 0.38 eV, but 19 missed by over 1 eV, and the worst by 3.9 eV. Sorted afterwards, those with a face that is said to be made neutral by a partly filled plane, or with a warning of a field, did no better than predicting no change, and those with a gap of over 6 eV were about 1.2 eV off. The work and the dipole are unchecked. About a fifth of the library was added after this comparison: most of its magnets, ordered alloys and semimetals, every crystal of over 24 atoms, and those with Pr, Nd or a noble gas.", "properties": {"valence offset": {"bar": "missed, with a mean error in a change of 0.92 eV, against a bar of 0.35 and 1.76 for predicting no change", "least_change_taken_as_resolved": "0.95 eV"}, "conduction offset": {"bar": "missed, with a mean error in a change of 0.70 eV, against a bar of 0.35 and 1.42 for predicting no change", "least_change_taken_as_resolved": "0.95 eV"}}}, "known_limit": "Our DFT code often warns that a k-mesh, which is shifted off Γ, lacks the crystal's symmetry. For 107 bulk crystals with that warning, the HSE06 gaps were within 0.1 eV of VASP's. Its effect on the slabs is untested.", "warnings": ["Under this face, ScAlN₂'s ordered cell has planes with unlike shares of Sc and Al, where a random alloy's are alike. So its bare levels and the values belong to this ordering and ending, and needn't be the alloy's.", "ScAlN₂ is a small ordered cell, which stands for a crystal whose mixed atoms are usually disordered. Its gap and band edges may differ from a random one's by a few tenths of an eV.", "Nothing tests how far the two crystals would react in time, or whether this interface could be grown. Other faces, endings or oxygen contents can give very different values."], "caution": "Some of these results are doubtful; see the notes after them.", "substrate": {"formula": "Ca4Sb2O", "space_group": "I4/mmm", "lattice_lengths_A": [4.679, 4.679, 16.253], "face": "(001)", "cells_in_the_ending": 1, "outer_planes_before_relaxing": "Ca, Sb at 0.4 Å, Ca₂O at 2.7 Å", "on_the_relaxed_bare_face": "each element's outermost atom lies at a depth of 0.0 Å for Ca, 0.2 Å for Sb and 2.5 Å for O", "hse06_gap_eV": 1.36, "r2scan_rvv10_gap_without_spin_orbit_coupling_eV": 1.24, "spin_orbit_coupling_included": true, "bare_ionisation_energy_eV": 4.02, "bare_electron_affinity_eV": 2.66}, "film": {"formula": "ScAlN2", "space_group": "Pmc2_1", "lattice_lengths_A": [3.322, 5.916, 4.934], "face": "(010)", "cells_in_the_ending": 1, "outer_planes_before_relaxing": "ScN, AlN at 1.0 Å, AlN at 2.8 Å", "on_the_relaxed_bare_face": "each element's outermost atom lies at a depth of 0.0 Å for Sc, 0.0 Å for N and 0.9 Å for Al", "note": "The lattice lengths are the unstrained crystal's, and the bare levels the strained film's.", "hse06_gap_eV": 4.21, "r2scan_rvv10_gap_without_spin_orbit_coupling_eV": 3.37, "spin_orbit_coupling_included": false, "bare_ionisation_energy_eV": 4.49, "bare_electron_affinity_eV": 0.29}, "fit": "4 cells of ScAlN₂(010) on 3 of Ca₄Sb₂O(001), with [100] along [1-10], in 65.7 Å² and 191 atoms; the film is strained by +0.6% and −0.4% in the plane and −0.1% along its normal", "values": {"valence_offset_eV": -2.0, "conduction_offset_eV": 0.84, "work_of_separation_J_per_m2": 1.08, "shortest_distance_across_A": 2.52, "interface_dipole_eV": -1.53, "alignment": "straddling (type I), with the lower conduction edge in Ca₄Sb₂O and the higher valence edge in Ca₄Sb₂O"}, "standard_errors": {}, "definitions": {"valence_offset_eV": "The film's valence edge less the substrate's.", "conduction_offset_eV": "The film's conduction edge less the substrate's.", "work_of_separation_J_per_m2": "The energy to part the interface into two relaxed slabs, with the film still strained.", "shortest_distance_across_A": "The shortest distance between an atom of the substrate and one of the film.", "interface_dipole_eV": "How far joining raises the film's levels against the substrate's, from where a common vacuum level puts them."}, "search": ["the learned potential PET-MAD, with D3's dispersion, relaxed 32 placings, and has a work of separation of 1.18 J/m² for this one", "Ca₄Sb₂O ends, before relaxing and in one cell of its face, in Ca, Sb at 0.4 Å, Ca₂O at 2.7 Å", "ScAlN₂ ends, before relaxing and in one cell of its face, in ScN, AlN at 1.0 Å, AlN at 2.8 Å", "ScAlN₂'s indices are on its ordered cell's axes, and its (010) is the (10-10) face of its parent wurtzite"], "other_endings": [], "bonding": "shortest distance across 2.52 Å (N–Ca, the film's atom first); contacts within 1.17 times their covalent radii and 0.7 Å of both atoms' shortest: N–Ca 6.1 per nm² at 2.52–2.62 Å, Al–Ca 3.0 per nm² at 2.80–3.10 Å, Sc–Sb 6.1 per nm² at 3.33–3.34 Å, Sc–Ca 3.0 per nm² at 3.40 Å", "structure": {"cell_A": [[4.679, 4.679, 0.0], [-9.358, 4.679, 0.0], [0.0, 0.0, 60.48]], "symbols": "Ca Sb Ca Ca O Sb Ca Ca Sb Ca Ca O Sb Ca Ca Sb Ca Ca O Sb Ca Ca Sb Ca Ca O Sb Ca Ca Sb Ca Ca O Sb Ca Ca Sb Ca Ca O Sb Ca Ca Sb Ca Ca O Sb Ca Ca Sb Ca Ca O Sb Ca Ca Sb Ca Ca O Sb Ca Sc N Al N N Al N Sc Sc N Al N N Al N Sc Sc N Al N N Al N Sc Sc N Al N N Al N Sc Sc N Al N N Al N Sc Sc N Al N N Al N Sc Sc N Al N N Al N Sc Sc N Al N N Al N Sc Sc N Al N N Al N Sc Sc N Al N N Al N Sc Sc N Al N N Al N Sc Sc N Al N N Al N Sc Sc N Al N N Al N Sc Sc N Al N N Al N Sc Sc N Al N N Al N Sc Sc N Al N N Al N Sc", "substrate_atoms": 63, "positions_from_the_learned_potential_A": [[-4.68, 4.68, 7.55], [-2.34, 7.02, 7.79], [-7.02, 4.68, 10.08], [0.0, 7.02, 10.08], [-4.68, 4.68, 10.02], [-2.34, 7.02, 12.34], [-4.68, 4.68, 12.77], [-2.34, 7.02, 15.52], [-4.68, 4.68, 15.94], [-0.0, 7.02, 18.21], [-7.02, 4.68, 18.21], [-2.34, 7.02, 18.21], [-4.68, 4.68, 20.47], [-2.34, 7.02, 20.89], [-4.68, 4.68, 23.65], [-2.34, 7.02, 24.07], [-2.34, 4.7, 26.4], [-4.61, 6.95, 26.27], [-4.66, 4.66, 26.02], [-2.41, 7.09, 28.61], [-4.71, 4.7, 29.51], [-4.68, 9.36, 7.55], [2.34, 2.34, 7.79], [2.34, 4.68, 10.08], [-4.68, 7.02, 10.08], [-4.68, 9.36, 10.02], [2.34, 2.34, 12.34], [-4.68, 9.36, 12.77], [2.34, 2.34, 15.52], [4.68, 4.68, 15.94], [-4.68, 7.02, 18.21], [2.34, 4.68, 18.21], [2.34, 2.34, 18.21], [-4.68, 9.36, 20.47], [2.34, 2.34, 20.89], [0.0, 0.0, 23.65], [2.34, 2.34, 24.07], [-6.94, 4.62, 26.27], [-0.03, 2.41, 26.25], [-0.04, 0.05, 26.39], [-6.8, 6.8, 28.57], [-0.06, 0.07, 28.64], [0.0, 4.68, 7.55], [-2.34, 2.34, 7.79], [-2.34, 4.68, 10.08], [0.0, 2.34, 10.08], [-0.0, 4.68, 10.02], [-2.34, 2.34, 12.34], [-0.0, 4.68, 12.77], [-2.34, 2.34, 15.52], [-0.0, 4.68, 15.94], [-0.0, 2.34, 18.21], [-2.34, 4.68, 18.21], [-2.34, 2.34, 18.21], [-0.0, 4.68, 20.47], [-2.34, 2.34, 20.89], [0.0, 4.68, 23.65], [-2.34, 2.34, 24.07], [2.27, 4.71, 26.25], [-0.02, 7.02, 26.41], [0.01, 4.67, 26.07], [-2.41, 2.41, 28.76], [0.7, 3.99, 29.78], [-6.08, 3.75, 52.93], [0.67, 6.36, 52.91], [-0.82, 5.5, 52.07], [-2.17, 6.86, 51.92], [-0.42, 5.11, 50.26], [0.9, 3.79, 50.14], [-5.83, 3.5, 49.23], [0.38, 6.65, 49.19], [-6.05, 3.72, 47.12], [0.6, 6.43, 47.08], [-0.85, 5.54, 46.15], [-2.18, 6.87, 46.03], [-0.43, 5.11, 44.38], [0.9, 3.78, 44.26], [-5.83, 3.5, 43.33], [0.38, 6.65, 43.29], [-6.05, 3.72, 41.21], [0.6, 6.43, 41.17], [-0.85, 5.54, 40.24], [-2.18, 6.87, 40.11], [-0.43, 5.11, 38.47], [0.9, 3.78, 38.35], [-5.83, 3.5, 37.42], [0.38, 6.65, 37.37], [-6.07, 3.71, 35.32], [0.6, 6.41, 35.25], [-0.86, 5.55, 34.31], [-2.18, 6.87, 34.16], [-0.42, 5.11, 32.48], [0.94, 3.75, 32.56], [-5.74, 3.56, 31.56], [0.36, 6.74, 31.49], [2.1, 4.92, 52.93], [-5.18, 7.53, 52.91], [-6.67, 6.67, 52.07], [1.34, 3.35, 51.92], [-6.27, 6.28, 50.26], [-4.95, 4.96, 50.14], [2.36, 4.67, 49.23], [-5.47, 7.82, 49.19], [2.13, 4.89, 47.12], [-5.25, 7.6, 47.08], [-6.7, 6.71, 46.15], [1.33, 3.36, 46.03], [-6.28, 6.28, 44.38], [-4.95, 4.95, 44.26], [2.36, 4.67, 43.33], [-5.47, 7.82, 43.29], [2.13, 4.89, 41.21], [-5.25, 7.6, 41.17], [-6.7, 6.71, 40.24], [1.33, 3.36, 40.11], [-6.28, 6.28, 38.47], [-4.95, 4.95, 38.35], [2.36, 4.67, 37.42], [-5.47, 7.82, 37.37], [2.14, 4.92, 35.32], [-5.23, 7.6, 35.26], [-6.71, 6.72, 34.41], [1.32, 3.36, 34.31], [-6.28, 6.29, 32.65], [-4.94, 4.95, 32.57], [2.36, 4.57, 31.54], [-5.51, 7.76, 31.51], [-3.74, 6.09, 52.93], [-1.67, 4.02, 52.91], [-3.16, 3.16, 52.07], [-4.51, 4.52, 51.92], [-2.76, 2.77, 50.26], [-1.44, 1.45, 50.14], [-3.49, 5.84, 49.23], [-1.96, 4.31, 49.19], [-3.71, 6.06, 47.12], [-1.74, 4.09, 47.08], [-3.19, 3.2, 46.15], [-4.52, 4.53, 46.03], [-2.77, 2.77, 44.38], [-1.44, 1.44, 44.26], [-3.49, 5.84, 43.33], [-1.96, 4.31, 43.29], [-3.71, 6.06, 41.21], [-1.74, 4.09, 41.17], [-3.19, 3.2, 40.24], [-4.52, 4.53, 40.11], [-2.77, 2.77, 38.47], [-1.44, 1.44, 38.35], [-3.49, 5.84, 37.42], [-1.96, 4.31, 37.37], [-3.69, 6.08, 35.32], [-1.72, 4.09, 35.25], [-3.19, 3.2, 34.36], [-4.51, 4.52, 34.31], [-2.76, 2.77, 32.58], [-1.41, 1.42, 32.38], [-3.55, 5.75, 31.56], [-2.06, 4.33, 31.49], [-0.23, 2.58, 52.93], [-7.52, 5.19, 52.91], [-4.33, 9.01, 52.07], [-1.0, 1.01, 51.92], [-3.93, 8.62, 50.26], [-2.61, 7.3, 50.14], [0.02, 2.33, 49.23], [-7.81, 5.48, 49.19], [-0.21, 2.55, 47.12], [-7.59, 5.26, 47.08], [-4.36, 9.05, 46.15], [-1.01, 1.02, 46.03], [-3.94, 8.62, 44.38], [-2.61, 7.29, 44.26], [0.02, 2.33, 43.33], [-7.81, 5.48, 43.29], [-0.21, 2.55, 41.21], [-7.59, 5.26, 41.17], [-4.36, 9.05, 40.24], [-1.01, 1.02, 40.11], [-3.94, 8.62, 38.47], [-2.61, 7.29, 38.35], [0.02, 2.33, 37.42], [-7.81, 5.48, 37.37], [-0.23, 2.54, 35.32], [-7.59, 5.24, 35.26], [-4.36, 9.05, 34.31], [-1.01, 1.02, 34.18], [-3.94, 8.63, 32.48], [-2.59, 7.28, 32.35], [0.11, 2.33, 31.54], [-7.76, 5.52, 31.52]], "relaxed_positions_A": [[-4.68, 4.68, 7.55], [-2.34, 7.02, 7.79], [-7.02, 4.68, 10.08], [0.0, 7.02, 10.08], [-4.68, 4.68, 10.02], [-2.34, 7.02, 12.34], [-4.68, 4.68, 12.77], [-2.34, 7.02, 15.52], [-4.68, 4.68, 15.94], [0.0, 7.02, 18.21], [-7.02, 4.68, 18.21], [-2.34, 7.02, 18.21], [-4.68, 4.68, 20.47], [-2.34, 7.02, 20.89], [-4.68, 4.68, 23.65], [-2.34, 7.02, 24.07], [-2.35, 4.7, 26.39], [-4.63, 6.96, 26.27], [-4.66, 4.66, 26.03], [-2.42, 7.1, 28.6], [-4.7, 4.71, 29.49], [-4.68, 9.36, 7.55], [2.34, 2.34, 7.79], [2.34, 4.68, 10.08], [-4.68, 7.02, 10.08], [-4.68, 9.36, 10.02], [2.34, 2.34, 12.34], [-4.68, 9.36, 12.77], [2.34, 2.34, 15.52], [4.68, 4.68, 15.94], [-4.68, 7.02, 18.21], [2.34, 4.68, 18.21], [2.34, 2.34, 18.21], [-4.68, 9.36, 20.47], [2.34, 2.34, 20.89], [0.0, 0.0, 23.65], [2.34, 2.34, 24.07], [-6.96, 4.63, 26.27], [-0.03, 2.41, 26.24], [-0.05, 0.05, 26.4], [-6.79, 6.79, 28.58], [-0.13, 0.13, 28.66], [0.0, 4.68, 7.55], [-2.34, 2.34, 7.79], [-2.34, 4.68, 10.08], [0.0, 2.34, 10.08], [-0.0, 4.68, 10.02], [-2.34, 2.34, 12.34], [0.0, 4.68, 12.77], [-2.34, 2.34, 15.52], [0.0, 4.68, 15.94], [0.0, 2.34, 18.21], [-2.34, 4.68, 18.21], [-2.34, 2.34, 18.21], [0.0, 4.68, 20.47], [-2.34, 2.34, 20.89], [0.0, 4.68, 23.65], [-2.34, 2.34, 24.07], [2.27, 4.71, 26.24], [-0.02, 7.02, 26.39], [0.0, 4.68, 26.07], [-2.44, 2.44, 28.76], [0.7, 3.98, 29.76], [-6.07, 3.74, 52.94], [0.68, 6.34, 52.92], [-0.8, 5.49, 52.09], [-2.16, 6.85, 51.94], [-0.41, 5.1, 50.27], [0.91, 3.78, 50.15], [-5.81, 3.48, 49.25], [0.39, 6.64, 49.2], [-6.04, 3.71, 47.13], [0.62, 6.41, 47.09], [-0.84, 5.52, 46.16], [-2.17, 6.85, 46.04], [-0.41, 5.1, 44.39], [0.91, 3.77, 44.27], [-5.82, 3.49, 43.34], [0.39, 6.64, 43.3], [-6.04, 3.71, 41.22], [0.62, 6.41, 41.18], [-0.84, 5.52, 40.25], [-2.17, 6.85, 40.13], [-0.41, 5.1, 38.48], [0.91, 3.77, 38.36], [-5.82, 3.49, 37.43], [0.39, 6.64, 37.39], [-6.06, 3.69, 35.32], [0.61, 6.4, 35.26], [-0.85, 5.53, 34.31], [-2.17, 6.86, 34.18], [-0.41, 5.1, 32.48], [0.95, 3.74, 32.55], [-5.73, 3.54, 31.59], [0.37, 6.74, 31.49], [2.12, 4.91, 52.94], [-5.17, 7.51, 52.92], [-6.65, 6.66, 52.09], [1.35, 3.34, 51.94], [-6.26, 6.27, 50.27], [-4.94, 4.94, 50.15], [2.37, 4.65, 49.25], [-5.46, 7.81, 49.2], [2.15, 4.88, 47.13], [-5.23, 7.58, 47.09], [-6.69, 6.69, 46.16], [1.34, 3.35, 46.04], [-6.26, 6.27, 44.39], [-4.93, 4.94, 44.27], [2.37, 4.66, 43.34], [-5.46, 7.8, 43.3], [2.15, 4.88, 41.22], [-5.23, 7.58, 41.18], [-6.69, 6.69, 40.25], [1.34, 3.35, 40.13], [-6.26, 6.27, 38.48], [-4.93, 4.94, 38.36], [2.37, 4.66, 37.43], [-5.46, 7.8, 37.39], [2.15, 4.9, 35.33], [-5.22, 7.59, 35.27], [-6.7, 6.71, 34.41], [1.33, 3.36, 34.3], [-6.28, 6.29, 32.65], [-4.94, 4.94, 32.57], [2.39, 4.55, 31.55], [-5.48, 7.74, 31.5], [-3.73, 6.08, 52.94], [-1.66, 4.01, 52.92], [-3.14, 3.15, 52.09], [-4.5, 4.51, 51.94], [-2.75, 2.76, 50.27], [-1.43, 1.44, 50.15], [-3.47, 5.82, 49.25], [-1.95, 4.3, 49.2], [-3.7, 6.05, 47.13], [-1.72, 4.07, 47.09], [-3.18, 3.18, 46.16], [-4.51, 4.52, 46.04], [-2.75, 2.76, 44.39], [-1.42, 1.43, 44.27], [-3.48, 5.83, 43.34], [-1.95, 4.3, 43.3], [-3.7, 6.05, 41.22], [-1.72, 4.07, 41.18], [-3.18, 3.18, 40.25], [-4.51, 4.52, 40.13], [-2.75, 2.76, 38.48], [-1.42, 1.43, 38.36], [-3.48, 5.83, 37.43], [-1.95, 4.3, 37.39], [-3.69, 6.07, 35.32], [-1.71, 4.08, 35.26], [-3.18, 3.18, 34.36], [-4.5, 4.51, 34.32], [-2.75, 2.76, 32.58], [-1.4, 1.4, 32.38], [-3.54, 5.74, 31.59], [-2.05, 4.32, 31.49], [-0.22, 2.57, 52.94], [-7.51, 5.18, 52.92], [-4.31, 9.0, 52.09], [-0.99, 1.0, 51.94], [-3.92, 8.61, 50.27], [-2.6, 7.28, 50.15], [0.04, 2.31, 49.25], [-7.8, 5.47, 49.2], [-0.19, 2.54, 47.13], [-7.57, 5.24, 47.09], [-4.35, 9.03, 46.16], [-1.0, 1.01, 46.04], [-3.92, 8.61, 44.39], [-2.59, 7.28, 44.27], [0.03, 2.32, 43.34], [-7.8, 5.47, 43.3], [-0.19, 2.54, 41.22], [-7.57, 5.24, 41.18], [-4.35, 9.03, 40.25], [-1.0, 1.01, 40.13], [-3.92, 8.61, 38.48], [-2.59, 7.28, 38.36], [0.03, 2.32, 37.43], [-7.8, 5.47, 37.39], [-0.22, 2.53, 35.33], [-7.58, 5.22, 35.27], [-4.36, 9.04, 34.31], [-1.01, 1.01, 34.2], [-3.94, 8.62, 32.51], [-2.59, 7.27, 32.37], [0.14, 2.29, 31.55], [-7.73, 5.49, 31.5]], "largest_force_eV_per_A": 0.07}, "notes_on_the_results": {"warnings": ["The joined cell has rearranged, moving an atom of Ca in Ca₄Sb₂O by 1.2 Å, and another search could end elsewhere.", "The crystals have begun to react or mix, and the values include that. These atoms have lost at least half of their shortest bonds to their own crystal, and are bonded to the other: 1 Ca of Ca₄Sb₂O (from O to N)."]}, "run_times": ["structure search with the learned potential PET-MAD and D3 (191 atoms): 464 s on 16 vCPUs (AMD EPYC).", "r²SCAN+rVV10 potentials and edges of a bulk crystal in our DFT code, 2 runs (7 to 8 atoms): 4 to 9 s each on 16 vCPUs (AMD EPYC).", "HSE06 band edges of a bulk crystal in our DFT code, 2 runs (7 to 8 atoms): 5 to 9 s each on 16 vCPUs (AMD EPYC).", "r²SCAN+rVV10 relaxation of a slab in our DFT code, 3 runs (63 to 191 atoms): 29 to 1,298 s each on 16 vCPUs (AMD EPYC, Intel Xeon).", "r²SCAN+rVV10 single point of a slab in our DFT code, 3 runs (63 to 191 atoms): 20 to 257 s each on 16 vCPUs (AMD EPYC, Intel Xeon)."]}